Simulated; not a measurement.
{"material": "amorphous Sb₂₅Se₇₅", "family": "chalcogenide glasses", "design": {"Ge": 0, "As": 0, "Sb": 25, "Si": 0, "Ga": 0, "chalcogens": {"Se": 100}}, "nominal_atomic_percent": {"Sb": 25, "Se": 75.0}, "method": "One small cell of this glass. Two learned potentials were used, both NEPs fitted to r²SCAN-D3. The second is the first, fitted further with 1,739 structures of Sb with S, Se or Te. The second quenched this cell from the melt, at the density of its own larger glasses. The first's quench, which is also among the runs, only gave the glass's own record its density. r²SCAN-D3 in the DFT code relaxed the atoms without spin, with the volume held, and HSE06 was run on the result. A gap lies between a cell's highest filled and lowest empty levels at Γ. The gap without tail states leaves about four orbitals per hundred atoms out of each band. The formation energy is from the elements' crystals, with no correction. The quench is many orders of magnitude faster than any real melt's, and the glass has no hydrogen or pores, so a deposited film may be denser or lighter. This composition may crystallise or unmix when it is really melted. The potentials' structures are approximate, which can leave the gaps a little too narrow, and the second's haven't been compared with measurements. No glass with Sb and without Ge was compared with measurements.", "check_against_measurements": "None of these values has been checked against measurements.", "atoms_in_the_cell": {"Sb": 20, "Se": 60}, "shows_crystalline_order": false, "formation_energy_ev_per_atom": -0.076, "r2scan_gap_ev": null, "r2scan_gap_without_tail_states_ev": 1.348, "hse06_gap_ev": null, "hse06_gap_without_tail_states_ev": 1.766, "relaxation": {"converged": true, "largest_force_left_ev_per_angstrom": 0.029}, "structure_from_the_learned_potential": {"cubic_cell_side_angstrom": 13.539, "positions_angstrom": {"Sb": [[13.433, 8.994, 8.311], [0.204, 13.127, 5.506], [7.406, 0.346, 10.837], [10.538, 2.462, 1.944], [9.584, 8.772, 2.875], [2.825, 6.294, 5.628], [4.911, 7.256, 9.395], [4.936, 12.638, 3.324], [12.456, 7.097, 4.736], [11.777, 3.08, 6.428], [2.278, 9.509, 2.893], [0.469, 2.913, 3.102], [8.384, 11.107, 6.181], [1.77, 12.834, 1.058], [4.87, 9.752, 6.195], [8.457, 7.152, 7.672], [10.745, 9.469, 11.159], [6.713, 9.338, 0.511], [11.862, 13.282, 8.678], [10.199, 4.809, 10.541]], "Se": [[0.13, 11.285, 11.761], [3.236, 8.783, 8.162], [1.145, 6.169, 3.647], [8.949, 1.643, 3.864], [8.194, 11.38, 11.23], [11.384, 11.86, 12.042], [11.728, 4.269, 3.353], [13.348, 5.186, 7.206], [5.369, 7.098, 0.134], [4.208, 3.518, 9.065], [9.416, 12.92, 3.481], [8.072, 3.128, 8.54], [13.423, 8.962, 11.43], [2.876, 0.732, 2.928], [4.395, 0.244, 6.921], [4.35, 3.024, 12.706], [8.338, 12.415, 1.422], [7.423, 9.538, 8.133], [3.071, 11.276, 5.036], [0.348, 9.109, 5.663], [2.802, 0.066, 10.761], [0.092, 5.586, 11.815], [12.035, 8.141, 2.381], [6.782, 10.34, 4.282], [8.311, 5.221, 1.816], [6.502, 0.263, 1.33], [8.501, 6.783, 10.274], [11.199, 13.424, 6.143], [6.136, 10.285, 11.648], [9.119, 4.119, 6.717], [6.041, 4.381, 4.539], [8.989, 8.256, 0.014], [0.258, 11.187, 2.377], [12.547, 0.817, 2.466], [0.781, 12.64, 8.004], [0.843, 2.178, 5.695], [5.386, 11.929, 7.941], [1.411, 1.926, 10.464], [11.054, 10.092, 8.582], [8.827, 3.479, 12.379], [4.204, 0.666, 12.579], [5.936, 0.729, 5.262], [0.745, 3.92, 13.349], [4.428, 7.761, 4.205], [9.575, 1.278, 11.963], [0.018, 1.919, 12.352], [3.458, 8.106, 12.734], [8.407, 0.774, 8.43], [5.747, 3.468, 10.86], [11.99, 6.755, 8.302], [11.449, 6.103, 12.508], [6.017, 6.202, 7.303], [3.782, 3.912, 4.908], [2.978, 5.433, 9.53], [12.127, 2.359, 8.897], [3.741, 11.002, 1.2], [8.757, 6.439, 3.783], [10.182, 9.379, 5.434], [6.263, 4.113, 2.212], [1.791, 7.719, 0.776]]}}, "structure_relaxed_by_dft": {"cubic_cell_side_angstrom": 13.539, "positions_angstrom": {"Sb": [[13.378, 9.111, 8.448], [13.479, 12.774, 5.422], [6.905, 0.539, 10.081], [10.749, 2.643, 1.946], [10.252, 9.192, 2.483], [3.09, 6.384, 5.931], [4.817, 7.771, 9.658], [4.646, 12.56, 3.4], [12.669, 6.807, 5.037], [12.197, 2.956, 6.78], [1.722, 9.236, 2.665], [0.679, 2.536, 3.209], [8.363, 11.432, 5.795], [2.093, 12.32, 0.51], [4.77, 9.98, 6.256], [8.258, 7.211, 7.776], [10.384, 9.698, 11.089], [6.932, 9.43, 0.367], [11.365, 13.22, 8.597], [10.0, 4.906, 10.655]], "Se": [[0.248, 10.528, 11.445], [3.15, 9.138, 8.199], [1.35, 5.843, 4.027], [8.829, 1.778, 3.539], [8.25, 12.012, 11.08], [11.921, 11.97, 11.585], [12.009, 4.011, 3.736], [0.256, 5.217, 7.459], [5.446, 7.409, 13.17], [3.119, 4.178, 9.193], [9.38, 13.078, 3.437], [8.444, 3.297, 8.192], [12.584, 8.509, 11.975], [2.896, 0.676, 2.122], [4.46, 0.494, 6.979], [4.356, 2.378, 12.245], [8.184, 12.439, 1.384], [7.366, 9.631, 7.832], [2.868, 11.433, 5.086], [0.263, 9.0, 5.884], [2.821, 13.008, 10.412], [13.477, 4.874, 11.939], [12.527, 7.861, 2.525], [6.605, 10.54, 4.085], [8.794, 5.441, 2.735], [6.265, 0.126, 1.464], [8.66, 7.17, 10.418], [11.128, 0.387, 6.02], [6.635, 10.309, 11.398], [9.757, 4.022, 6.428], [6.342, 4.292, 5.019], [9.022, 7.973, 0.17], [0.201, 11.185, 1.866], [12.473, 0.742, 2.346], [0.282, 12.271, 7.952], [1.253, 1.505, 5.58], [5.533, 12.248, 8.025], [1.24, 1.15, 10.585], [10.824, 9.731, 8.482], [8.064, 3.919, 12.112], [4.525, 0.042, 12.034], [5.656, 0.873, 5.051], [0.795, 3.333, 13.466], [4.609, 7.92, 4.56], [8.485, 1.62, 12.007], [0.123, 1.163, 12.695], [3.425, 8.555, 12.664], [8.429, 0.928, 7.891], [5.112, 3.405, 10.265], [12.765, 6.533, 9.094], [11.399, 5.678, 12.769], [5.878, 6.098, 7.972], [4.045, 4.068, 5.03], [2.917, 6.124, 10.476], [11.968, 2.174, 9.246], [3.914, 10.651, 1.571], [9.125, 7.406, 4.045], [10.47, 10.156, 5.147], [6.528, 5.043, 2.741], [1.773, 7.66, 0.495]]}}, "notes_on_the_results": {"why_null": "Values of r2scan_gap_ev and hse06_gap_ev that aren't known to be sound are left out."}, "run_times": ["the first learned potential's quench at 0.5 K/ps in LAMMPS, 4 melts to a run, 4 runs (400 atoms): 5,513 to 5,939 s each on 4 vCPUs (AMD EPYC).", "the second learned potential's quench at 0.5 K/ps in LAMMPS, 16 melts to a run: 7,850 s on 16 vCPUs (AMD EPYC).", "the second learned potential's quench of small cells in LAMMPS, 6 cells to a run: 116 s on 8 vCPUs (AMD EPYC).", "r²SCAN-D3 relaxation of the atoms in the DFT code, 6 cells to a run: 620 s on 16 vCPUs (Intel Xeon).", "HSE06 single point, 6 cells to a run: 194 s on 16 vCPUs (Intel Xeon).", "r²SCAN-D3 single point, 6 cells to a run: 44 s on 16 vCPUs (Intel Xeon)."]}